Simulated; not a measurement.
{"film": "amorphous In–Ga–Zn oxide (In:Ga:Zn = 1:3:2)", "defect": "a doubly ionised oxygen vacancy", "series": "Oxygen vacancies in whole cells of amorphous In–Ga–Zn oxides, from film to film", "method": "Plane-wave PAW DFT in our DFT code, at the one k-point (¼, ¼, ¼) and at the film's own fixed lattice. r²SCAN found the structures, with the middle of a smooth cutoff at 330 eV in the searches and then at 540 eV. HSE06, DD-PBE0 and HISS are single points at those structures, at 510 eV. DD-PBE0 has 1/ε∞ = 0.294 of exact exchange, by the film's calculated ε∞, and HISS is a double range-separated hybrid. An even number of electrons was relaxed without spin, and then tested for a lower magnetic state in r²SCAN, but not in the hybrids. \"HSE06, relaxed\" has each structure converged again in HSE06. The search alone was at the k-point (½, ½, ½). A site is named by the metals about its O in the perfect film. A vacancy's site is the O's place that is left over when all O are matched to those by the least movement. The vacancy was relaxed at every O, and again with each near O halfway into it. Further starts came from a learned potential, which relaxed nine hard shakes at every O, and annealed the 16 lowest sites for 16 ps at up to 900 K. The neutral vacancy was relaxed at every O and about the lowest ionised forms, with metals drawn together, but had no anneal of its own, which may raise the level. A neutral form counts only if it keeps its electrons, though one that gives them to the conduction band may lie lower. A minimum or a hop wasn't kept if its atoms that move over 0.5 Å (16 or more, for a neutral form) form a chain across the cell, and so join their own images. A glass can relax for good when it's disturbed. So at low or limiting minima the defect was undone and the film relaxed, and any gain of over 0.05 eV was added back there, and at each minimum that is nearer to that film than to the first. That test can miss a gain, so a low site may still owe some of its depth to one. It can also find a gain that a form hadn't taken, which puts that form too high. A vacancy's O was put back in its own place and in other holes, 24 of them for the lowest sites. Hops between those minima were then tried in rounds, the likeliest to carry the flow first, by nudged elastic bands, and each saddle was converged and relaxed down both sides. It gets the lesser of their gains, and lies no lower than either. A converged elastic band also joins its own ends, at its top, and a low one that failed to was run longer, with twice the images. A band can step over a narrow saddle or a gain, or pass through a minimum or a hop that spans the cell, and so may join its ends too low. A minimum's chain across the cell was counted from the first film. But once the search had ended, up to two refused minima of charge +2 were tested further, if they lay over 0.05 eV under the lowest and had no chain as counted from a film that had relaxed for good. Each was kept if it stayed that low after more tests for a gain, and also after allowing for its change against plain vacancies in a cell four times as large. A gain that those tests found was also added back at any kept minimum that is nearer to its film than to every earlier one. The long-range barrier is the top of the lowest way that was found from a site to its own periodic image, over the cell's lowest site, without the zero-point energy. The diffusivity D is that of one defect in equilibrium on the whole periodic network, as the mean of three axes. The search aims at the lowest way in any direction, so D is often that of one channel, which repeats from cell to cell. Rates are from harmonic transition-state theory with quantum modes and no thermal expansion, times Skodje and Truhlar's tunnelling factor for a parabolic barrier. A prefactor is one saddle's rate divided by exp(−barrier/kT), so it includes the zero-point energy, which the barrier leaves out. Every method's rate has r²SCAN's prefactor, in which any other mode within 15 cm⁻¹ of zero counts as 15. The modes are the whole cell's, at the search's settings. A site's share of the time includes its vibrations' free energy, and a rate from the lowest site counts only for that site's share. Only the sites and saddles that matter most were converged at 540 eV, and have their own hybrids and modes. The rest keep the search's energies, moved as those moved on average, though a hybrid can reorder them by a few tenths of an eV. A linear fit of ours, of the hybrids' energies to interatomic distances, then picked any further minima of charge +2 that a hybrid might put under the lowest, and up to three of those were converged too. One was passed over if it lay in another relaxed film, or if its own or a neighbour's undoing showed a gain in r²SCAN, or by that fit one of over half its depth in a hybrid. No value is the fit's. It also picked saddles to converge, where their assumed heights made a hybrid's way across seem too low or too high. A step's free energy is never taken as lower than that of either end. Where unconverged minima more than halved D in that way, the weightiest were converged too. A missed hop would make D too low, and a missed deeper site too high. A real film also has rarer and deeper sites than one cell, and other defects that trap, so fewer defects should move more slowly there. A formation energy has the Fermi level at the same method's conduction edge, with the atoms at rest, counts O from ½O₂ and H from ½H₂, and has Kumagai and Oba's correction for a charge's images, as the mean over the cell's converged structures at that charge. The level is the Fermi level at which the lowest forms that were found at the two charges tie, wherever they lie in the cell. It's counted from that edge, so one in the gap is negative. D is the vacancy's, as the net flow of O that it carries, and not a tracer's. D at the edge is for the Fermi level at the conduction edge, if the ionised vacancy freely becomes the cell's lowest neutral one, which is assumed not to move. That one's hops would raise it, and a lower neutral form would lower it. It leaves out the charge +1, and the change in vibrations between those two. In, Ga and Zn count as bonded to O within 2.65, 2.35 and 2.5 Å, and to H within 2.45, 2.2 and 2.25. A bond to O is broken or made if it passes that by 0.15 Å on both sides.", "film's_making": "The film is modelled by 8 cubic, periodic and stoichiometric cells of 168 atoms, with no surface and no hydrogen of their own. A learned potential cooled each from a melt, at 10 K/ps from 1,900 to 700 K, at no pressure. r²SCAN relaxed the cells to zero pressure, though a cube keeps a shear stress of about 1 GPa, and aged them: it put a vacancy (neutral, and +2) or a proton at each O, or a hydride beside each metal atom, relaxed, undid that and relaxed again, and kept any form that was over 0.04 eV lower with no O–O or metal–metal bond. A wider search can still find lower ones. A sputtered or ALD film isn't made so, and its structure may differ.", "known_errors": "An ionised vacancy's change fills much of so small a cell, so one cell's figures are rough. In six cells of different compositions, r²SCAN's search went on with more starts at every O, about 65% more hops and a longer anneal at 1,000 K. That found a lower way across in three, by 0.10 to 0.32 eV, and moved the barrier by 0.13 eV (root mean square; 9%) and D at 300 °C by 0.9 of a decade. In 12 cells the lowest site and the two weightiest saddles were converged again in a cell eight times as large, in r²SCAN at the lower cutoff and with no new search. The heights of 19 saddles moved by 0.27 eV (root mean square; 19% of the mean barrier), and by up to 0.8, while 5 didn't converge. None of those cells was of lowered density. A minimum that is nearer to several relaxed films than to the first takes the greatest of their gains, which may be too much. At the search's own sites every method takes r²SCAN's gain, which the lowest has in about a third of the cells. Some of a site's depth in a hybrid may be a gain of the film's that r²SCAN lacks. The remaining tests were of single hops in such films. At the full cutoff and with opposite finite differences, 12 hops' r²SCAN prefactors moved by 0.08 of a decade (root mean square; 20%), but the harmonic approximation itself wasn't tested. At the same structures, 31 r²SCAN barriers differed in VASP by 0.05 eV (root mean square; 6%). Against the RPA at the same structures, 36 barriers of defects with H were on average 12% lower in r²SCAN, and 7 to 8% in HSE06 and DD-PBE0, while HISS's scattered by 12%. For 24 of bare vacancies, the root mean square difference was 5% in HSE06 and DD-PBE0, 10% in r²SCAN and 14% in HISS.", "lab_check": "We found no measured barrier or rate that is known to be this defect's, so these values are unchecked. Models of films' anneals and transistors' drift that were built on like calculations have missed their tests against measurements.", "cell": {"name": "cell 6", "atoms": "In12 Ga36 Zn24 O96", "side_Å": 12.77, "film's_density_g/cm³": 5.48, "defects_per_cm³": "5e+20"}, "search": "735 relaxations and 675 tried hops gave 584 minima and 357 saddles that were kept. Of those, 7 sites and 4 tops were converged at 540 eV and kept, which in r²SCAN at 300 °C have 98% of the defect's time and 67% of the resistance. The main ones are given.", "lowest_sites": [{"site": "O 82 (InGa3)", "film's_change": {"furthest_move": "O by 1.21 Å", "move_over_0.5_Å": "7 O, 2 Zn and 1 Ga", "bonds_broken": "2 Ga–O and 4 Zn–O", "bonds_made": "2 Ga–O and 3 Zn–O"}, "over_the_lowest_eV": {"r²SCAN": 0.0, "HSE06": 0.0, "DD-PBE0": 0.0, "HISS": 0.0, "HSE06, relaxed": 0.0}, "share_of_the_defect's_time_in_r²SCAN": {"100 °C": "41%", "400 °C": "28%"}}, {"site": "O 82 (InGa3)", "film's_change": {"furthest_move": "O by 1.19 Å", "move_over_0.5_Å": "7 O, 2 Zn and 1 Ga", "bonds_broken": "2 Ga–O and 3 Zn–O", "bonds_made": "1 Ga–O and 1 Zn–O"}, "over_the_lowest_eV": {"r²SCAN": 0.03, "HSE06": 0.06, "DD-PBE0": 0.07, "HISS": 0.09, "HSE06, relaxed": 0.0}, "share_of_the_defect's_time_in_r²SCAN": {"100 °C": "54%", "400 °C": "59%"}, "notes": ["Converging it again in HSE06 moved an atom by 0.6 Å, to the same structure as another site, so the two count once in relaxed HSE06."]}], "lowest_way_across_in_r²SCAN": {"steps": 12, "sites": "O 136 (InGa2Zn), O 120 (InGaZn2), O 82 (InGa3), O 150 (Ga3), O 76 (Ga3Zn), O 136 (InGa2Zn)"}, "limiting_steps": [{"step": "the film rearranges about the defect", "top": "a saddle", "sites": ["InGa3", "InGa2Zn"], "O_moves_Å": 1.27, "film's_change": {"furthest_move": "O by 1.27 Å", "move_over_0.5_Å": "4 O, 2 Zn and 1 Ga", "bonds_broken": "1 In–O, 2 Ga–O and 2 Zn–O", "bonds_made": "1 Ga–O and 3 Zn–O"}, "moving_O's_metals": "Ga at 1.91 Å (5 O), Zn at 2.09 Å (4 O), In at 2.11 Å (5 O)", "atoms_within_3.5_Å_of_the_moving_O_xyz": "O 0.00 0.00 0.00; Ga -1.33 -0.97 0.95; Zn -0.52 1.74 1.03; In 1.30 0.97 -1.34; O -2.52 -0.12 -0.33; O 1.17 2.35 0.17; Ga -1.81 0.62 -1.88; Ga 1.72 -1.71 1.17; O -1.30 0.33 2.34; O 1.66 -2.23 -0.61; O -0.21 0.75 -2.80; O 0.07 -2.34 1.76; O 1.81 -0.28 2.31", "imaginary_wavenumber_cm⁻¹": 93, "over_the_lowest_site_eV": {"r²SCAN": 1.7, "HSE06": 1.7, "DD-PBE0": 1.73, "HISS": 1.86, "HSE06, relaxed": 1.69}, "prefactor_from_r²SCAN's_lowest_site_THz": {"100 °C": 0.2, "200 °C": 0.2, "300 °C": 0.2, "400 °C": 0.2}, "share_of_the_network's_resistance_in_r²SCAN": {"100 °C": "84%", "400 °C": "36%"}, "sets_the_barrier_in": ["r²SCAN", "HSE06", "DD-PBE0", "HISS", "HSE06, relaxed"]}, {"step": "O moves into the vacancy", "top": "a saddle", "sites": ["InGaZn", "GaZn3"], "O_moves_Å": 2.27, "film's_change": {"furthest_move": "O by 2.27 Å", "move_over_0.5_Å": "3 O", "bonds_broken": "2 Zn–O", "bonds_made": "1 In–O"}, "moving_O's_metals": "Ga at 1.76 Å (4 O), Zn at 1.81 Å (4 O)", "atoms_within_3.5_Å_of_the_moving_O_xyz": "O 0.00 0.00 0.00; Ga 1.40 0.91 0.57; Zn -0.51 -1.74 -0.09; O -2.27 -0.41 -1.51; O 0.80 2.69 0.47; O 2.26 -0.17 1.89; Ga -2.31 1.43 -1.35; O -2.26 2.01 0.44; O -0.81 2.13 -2.06; O 2.90 0.88 -0.57; O 0.72 -3.04 0.76; Zn -1.07 -1.09 -2.88; Zn 2.84 -0.75 -1.49; O -0.46 -2.79 -1.84; Ga -0.92 3.21 0.99", "imaginary_wavenumber_cm⁻¹": 111, "over_the_lowest_site_eV": {"r²SCAN": 1.88, "HSE06": 1.92, "DD-PBE0": 1.93, "HISS": 2.0, "HSE06, relaxed": 1.92}, "prefactor_from_r²SCAN's_lowest_site_THz": {"100 °C": 1.8, "200 °C": 1.9, "300 °C": 1.9, "400 °C": 2.0}, "share_of_the_network's_resistance_in_r²SCAN": {"100 °C": "4%", "400 °C": "16%"}}, {"step": "the film rearranges about the defect", "top": "a saddle", "sites": ["In2Ga"], "O_moves_Å": 0.32, "film's_change": {"furthest_move": "Ga by 0.91 Å", "move_over_0.5_Å": "1 Ga and 1 In", "bonds_broken": "1 In–O, 1 Ga–O and 1 Zn–O", "bonds_made": "1 Ga–O"}, "moving_O's_metals": "Ga at 1.78 Å (4 O), In at 2.20 Å (5 O), In at 2.64 Å (5 O)", "atoms_within_3.5_Å_of_the_moving_O_xyz": "O 0.00 0.00 0.00; Ga 0.18 0.43 -1.72; In 1.88 0.06 1.13; Ga -0.68 -2.00 1.11; O 0.77 -1.42 2.01; In -2.35 0.81 0.90; O -1.64 2.17 -0.49; O 0.86 -1.36 -2.40; O -2.21 -1.11 1.63; O 1.37 1.64 2.31; O 2.91 -1.48 0.15; O -0.64 -3.20 -0.23; O -0.74 0.77 -3.26; Zn -0.73 -2.64 -2.12; O 1.68 1.11 -2.84", "imaginary_wavenumber_cm⁻¹": 92, "over_the_lowest_site_eV": {"r²SCAN": 1.83, "HSE06": 1.89, "DD-PBE0": 1.92, "HISS": 2.11, "HSE06, relaxed": 1.88}, "prefactor_from_r²SCAN's_lowest_site_THz": {"100 °C": 11.0, "200 °C": 9.4, "300 °C": 8.7, "400 °C": 8.4}, "share_of_the_network's_resistance_in_r²SCAN": {"100 °C": "2%", "400 °C": "4%"}}], "long-range_barrier_eV": {"r²SCAN": 1.7, "HSE06": 1.7, "DD-PBE0": 1.73, "HISS": 1.86, "HSE06, relaxed": 1.69}, "its_range_across_methods": {"eV": 0.17, "percent_of_their_mean": 10}, "that_barrier_plus_the_lowest_site's_formation_energy_eV": {"r²SCAN": 4.15, "HSE06": 4.41, "DD-PBE0": 5.45, "HISS": 5.53, "HSE06, relaxed": 4.52}, "plainly_relaxed_vacancies_over_the_lowest_site_in_r²SCAN_eV": {"least": 0.03, "median": 1.83}, "level_(+2/0)_between_the_lowest_forms,_from_the_conduction_edge_eV": {"r²SCAN": 0.14, "HSE06": -0.09, "DD-PBE0": -0.56, "HISS": -0.4, "HSE06, relaxed": -0.15}, "diffusivity": {"100 °C": {"log10_of_D_in_cm²/s": {"r²SCAN": -26.2, "HSE06": -26.0, "DD-PBE0": -26.4, "HISS": -28.1, "HSE06, relaxed": -25.8}, "range_in_decades": 2.3, "log10_of_D_at_the_edge": {"r²SCAN": -26.2, "HSE06": -28.4, "DD-PBE0": -41.5, "HISS": -38.7, "HSE06, relaxed": -29.7}}, "200 °C": {"log10_of_D_in_cm²/s": {"r²SCAN": -21.3, "HSE06": -21.2, "DD-PBE0": -21.5, "HISS": -22.7, "HSE06, relaxed": -20.9}, "range_in_decades": 1.8, "log10_of_D_at_the_edge": {"r²SCAN": -21.3, "HSE06": -22.9, "DD-PBE0": -33.2, "HISS": -31.0, "HSE06, relaxed": -23.9}}, "300 °C": {"log10_of_D_in_cm²/s": {"r²SCAN": -18.1, "HSE06": -18.0, "DD-PBE0": -18.2, "HISS": -19.2, "HSE06, relaxed": -17.7}, "range_in_decades": 1.5, "log10_of_D_at_the_edge": {"r²SCAN": -18.1}}, "400 °C": {"log10_of_D_in_cm²/s": {"r²SCAN": -15.8, "HSE06": -15.8, "DD-PBE0": -15.9, "HISS": -16.7, "HSE06, relaxed": -15.4}, "range_in_decades": 1.3, "log10_of_D_at_the_edge": {"r²SCAN": -15.8, "HSE06": -16.8, "DD-PBE0": -23.9, "HISS": -22.3, "HSE06, relaxed": -17.4}}}, "Arrhenius_fit_of_D": {"activation_energy_eV": {"r²SCAN": 1.72, "HSE06": 1.71, "DD-PBE0": 1.75, "HISS": 1.9, "HSE06, relaxed": 1.72}, "log10_of_D0_in_cm²/s": {"r²SCAN": -2.9, "HSE06": -3.0, "DD-PBE0": -2.8, "HISS": -2.5, "HSE06, relaxed": -2.5}}, "notes": ["The defect was undone at 48 minima of charge +2, and gains of up to 0.11 eV were added back at 15 of all 584.", "At 1 of the sites and tops that matter the run at the full cutoff failed or moved away, so the search's energy stands in."], "run_times": ["rough r²SCAN relaxations of a search, in our DFT code, 215 runs (168 atoms): 47 to 1,106 s each on 4 vCPUs (AMD EPYC, Intel Xeon).", "rough r²SCAN searches for saddles, from guesses or nudged elastic bands, with their descents, in our DFT code, 259 runs (167 atoms): 137 to 5,503 s each on 4 vCPUs (AMD EPYC, Intel Xeon).", "rough r²SCAN nudged elastic bands with twice the images, and their saddles and descents, in our DFT code, 4 runs (167 atoms): 451 to 2,570 s each on 8 vCPUs (AMD EPYC).", "r²SCAN relaxation and single point, in our DFT code, 7 runs (167 atoms): 147 to 726 s each on 8 vCPUs (AMD EPYC, Intel Xeon).", "single points in HSE06, DD-PBE0, HISS, with the search for lower states, in our DFT code, 11 runs (167 atoms): 40 to 53 s each on one H100.", "HSE06 relaxation and single point, in our DFT code, 7 runs (167 atoms): 22 to 25 s each on one H100.", "the whole cell's rough r²SCAN force constants, by finite differences, in our DFT code, 11 runs (167 atoms): 125 to 169 s each on one H100.", "r²SCAN saddle search and single point, in our DFT code, 4 runs (167 atoms): 180 to 946 s each on 8 vCPUs (AMD EPYC, Intel Xeon).", "HSE06 saddle search and single point, in our DFT code, 4 runs (167 atoms): 30 to 36 s each on one H100.", "the whole cell's rough r²SCAN force constants, by finite differences, in our DFT code (167 atoms): 5,772 s on 4 vCPUs (AMD EPYC).", "the molecule O₂ in each method, in our DFT code (2 atoms): 68 s on one H200."]}